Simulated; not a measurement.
{"formula": "Ca3AgIn3Sn2", "space_group": "P-62m", "property": "Bader charges", "method": {"name": "r²SCAN, with Bader's analysis of the density", "program": "our DFT code", "known_error": "In our tests on over 100 crystals, our DFT code's and VASP's mean charges of an element differed by 0.01 e in the median, and by about 0.3 e at most, in perchlorates, where our DFT code's match a calculation with all the electrons."}, "notes": ["A Bader charge is not an oxidation state: in a salt it's usually smaller, and in an alloy it also counts how the atoms share the space.", "Our own script averages the atoms' charges, and gives any maximum of the density on a bond between two like atoms of a non-metal or metalloid to those atoms.", "Electrons between the atoms, as in an electride, count as an atom's unless the density has a maximum there.", "The values leave out spin–orbit coupling."], "values": {"mean_charges_e": {"Ca": 1.37, "Ag": -0.86, "In": -0.2, "Sn": -1.32}, "mean_basin_volumes_Å3": {"Ca": 15.3, "Ag": 26.8, "In": 28.4, "Sn": 38.9}}, "structure": {"cell": {"a": 7.67, "c": 4.628}, "sites": [["Ca", "3f", 0.4132, 0, 0], ["Ag", "1a", 0, 0, 0], ["In", "3g", 0.7617, 0, 0.5], ["Sn", "2d", "1/3", "2/3", 0.5]], "relaxed_in": "r²SCAN", "starting_structure": "a guess, made by putting other elements into a known structure and scaling its cell"}, "ground_state": {"method": "r²SCAN", "program": "our DFT code", "energy_above_hull_meV_per_atom": 2, "magnetic_order": "none"}, "run_times": {"this_property": ["Our DFT code, r²SCAN single point with Bader charges (9 atoms, 539 k-points): 34 s on 4 vCPUs (AMD EPYC)."]}}